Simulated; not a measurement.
{"film": "amorphous InGaZnO₄ of low density (5.53 g/cm³)", "defect": "a doubly ionised oxygen vacancy", "series": "Oxygen vacancies in whole cells of amorphous In–Ga–Zn oxides, from film to film", "method": "Plane-wave PAW DFT in our DFT code, at the one k-point (¼, ¼, ¼) and at the film's own fixed lattice. r²SCAN found the structures, with the middle of a smooth cutoff at 330 eV in the searches and then at 540 eV. HSE06, DD-PBE0 and HISS are single points at those structures, at 510 eV. DD-PBE0 has 1/ε∞ = 0.292 of exact exchange, by the film's calculated ε∞, and HISS is a double range-separated hybrid. An even number of electrons was relaxed without spin, and then tested for a lower magnetic state in r²SCAN, but not in the hybrids. \"HSE06, relaxed\" has each structure converged again in HSE06. The search alone was at the k-point (½, ½, ½). A site is named by the metals about its O in the perfect film. A vacancy's site is the O's place that is left over when all O are matched to those by the least movement. The vacancy was relaxed at every O, and again with each near O halfway into it. Further starts came from a learned potential, which relaxed nine hard shakes at every O, and annealed the 16 lowest sites for 16 ps at up to 900 K. The neutral vacancy was relaxed at every O and about the lowest ionised forms, with metals drawn together, but had no anneal of its own, which may raise the level. A neutral form counts only if it keeps its electrons, though one that gives them to the conduction band may lie lower. A minimum or a hop wasn't kept if its atoms that move over 0.5 Å (16 or more, for a neutral form) form a chain across the cell, and so join their own images. A glass can relax for good when it's disturbed. So at low or limiting minima the defect was undone and the film relaxed, and any gain of over 0.05 eV was added back there, and at each minimum that is nearer to that film than to the first. That test can miss a gain, so a low site may still owe some of its depth to one. It can also find a gain that a form hadn't taken, which puts that form too high. A vacancy's O was put back in its own place and in other holes, 24 of them for the lowest sites. Hops between those minima were then tried in rounds, the likeliest to carry the flow first, by nudged elastic bands, and each saddle was converged and relaxed down both sides. It gets the lesser of their gains, and lies no lower than either. A converged elastic band also joins its own ends, at its top, and a low one that failed to was run longer, with twice the images. A band can step over a narrow saddle or a gain, or pass through a minimum or a hop that spans the cell, and so may join its ends too low. A minimum's chain across the cell was counted from the first film. But once the search had ended, up to two refused minima of charge +2 were tested further, if they lay over 0.05 eV under the lowest and had no chain as counted from a film that had relaxed for good. Each was kept if it stayed that low after more tests for a gain, and also after allowing for its change against plain vacancies in a cell four times as large. A gain that those tests found was also added back at any kept minimum that is nearer to its film than to every earlier one. The long-range barrier is the top of the lowest way that was found from a site to its own periodic image, over the cell's lowest site, without the zero-point energy. The diffusivity D is that of one defect in equilibrium on the whole periodic network, as the mean of three axes. The search aims at the lowest way in any direction, so D is often that of one channel, which repeats from cell to cell. Rates are from harmonic transition-state theory with quantum modes and no thermal expansion, times Skodje and Truhlar's tunnelling factor for a parabolic barrier. A prefactor is one saddle's rate divided by exp(−barrier/kT), so it includes the zero-point energy, which the barrier leaves out. Every method's rate has r²SCAN's prefactor, in which any other mode within 15 cm⁻¹ of zero counts as 15. The modes are the whole cell's, at the search's settings. A site's share of the time includes its vibrations' free energy, and a rate from the lowest site counts only for that site's share. Only the sites and saddles that matter most were converged at 540 eV, and have their own hybrids and modes. The rest keep the search's energies, moved as those moved on average, though a hybrid can reorder them by a few tenths of an eV. A linear fit of ours, of the hybrids' energies to interatomic distances, then picked any further minima of charge +2 that a hybrid might put under the lowest, and up to three of those were converged too. One was passed over if it lay in another relaxed film, or if its own or a neighbour's undoing showed a gain in r²SCAN, or by that fit one of over half its depth in a hybrid. No value is the fit's. It also picked saddles to converge, where their assumed heights made a hybrid's way across seem too low or too high. A step's free energy is never taken as lower than that of either end. Where unconverged minima more than halved D in that way, the weightiest were converged too. A missed hop would make D too low, and a missed deeper site too high. A real film also has rarer and deeper sites than one cell, and other defects that trap, so fewer defects should move more slowly there. A formation energy has the Fermi level at the same method's conduction edge, with the atoms at rest, counts O from ½O₂ and H from ½H₂, and has Kumagai and Oba's correction for a charge's images, as the mean over the cell's converged structures at that charge. The level is the Fermi level at which the lowest forms that were found at the two charges tie, wherever they lie in the cell. It's counted from that edge, so one in the gap is negative. D is the vacancy's, as the net flow of O that it carries, and not a tracer's. D at the edge is for the Fermi level at the conduction edge, if the ionised vacancy freely becomes the cell's lowest neutral one, which is assumed not to move. That one's hops would raise it, and a lower neutral form would lower it. It leaves out the charge +1, and the change in vibrations between those two. In, Ga and Zn count as bonded to O within 2.65, 2.35 and 2.5 Å, and to H within 2.45, 2.2 and 2.25. A bond to O is broken or made if it passes that by 0.15 Å on both sides.", "film's_making": "The film is modelled by 8 cubic, periodic and stoichiometric cells of 168 atoms, with no surface and no hydrogen of their own. A learned potential cooled each from a melt, at 10 K/ps from 1,900 to 700 K, in a swollen box that it then released, which left it less dense, with wider voids. r²SCAN relaxed the cells to zero pressure, though a cube keeps a shear stress of about 1 GPa, and aged them: it put a vacancy (neutral, and +2) or a proton at each O, or a hydride beside each metal atom, relaxed, undid that and relaxed again, and kept any form that was over 0.04 eV lower with no O–O or metal–metal bond. A wider search can still find lower ones. A sputtered or ALD film isn't made so, and its structure may differ.", "known_errors": "An ionised vacancy's change fills much of so small a cell, so one cell's figures are rough. In six cells of different compositions, r²SCAN's search went on with more starts at every O, about 65% more hops and a longer anneal at 1,000 K. That found a lower way across in three, by 0.10 to 0.32 eV, and moved the barrier by 0.13 eV (root mean square; 9%) and D at 300 °C by 0.9 of a decade. In 12 cells the lowest site and the two weightiest saddles were converged again in a cell eight times as large, in r²SCAN at the lower cutoff and with no new search. The heights of 19 saddles moved by 0.27 eV (root mean square; 19% of the mean barrier), and by up to 0.8, while 5 didn't converge. None of those cells was of lowered density. A minimum that is nearer to several relaxed films than to the first takes the greatest of their gains, which may be too much. At the search's own sites every method takes r²SCAN's gain, which the lowest has in about a third of the cells. Some of a site's depth in a hybrid may be a gain of the film's that r²SCAN lacks. The remaining tests were of single hops in such films. At the full cutoff and with opposite finite differences, 12 hops' r²SCAN prefactors moved by 0.08 of a decade (root mean square; 20%), but the harmonic approximation itself wasn't tested. At the same structures, 31 r²SCAN barriers differed in VASP by 0.05 eV (root mean square; 6%). Against the RPA at the same structures, 36 barriers of defects with H were on average 12% lower in r²SCAN, and 7 to 8% in HSE06 and DD-PBE0, while HISS's scattered by 12%. For 24 of bare vacancies, the root mean square difference was 5% in HSE06 and DD-PBE0, 10% in r²SCAN and 14% in HISS.", "lab_check": "We found no measured barrier or rate that is known to be this defect's, so these values are unchecked. Models of films' anneals and transistors' drift that were built on like calculations have missed their tests against measurements.", "cell": {"name": "cell 4", "atoms": "In24 Ga24 Zn24 O96", "side_Å": 13.16, "film's_density_g/cm³": 5.53, "defects_per_cm³": "4e+20"}, "search": "696 relaxations and 720 tried hops gave 634 minima and 384 saddles that were kept. Of those, 9 sites and 14 tops were converged at 540 eV and kept, which in r²SCAN at 300 °C have 88% of the defect's time and 62% of the resistance. The main ones are given.", "lowest_sites": [{"site": "O 84 (InGaZn2)", "film's_change": {"furthest_move": "Ga by 1.88 Å", "move_over_0.5_Å": "4 Ga, 2 In, 11 O and 3 Zn", "bonds_broken": "4 In–O, 2 Ga–O and 4 Zn–O", "bonds_made": "2 In–O, 3 Ga–O and 5 Zn–O"}, "over_the_lowest_eV": {"r²SCAN": 0.0, "HSE06": 0.0, "DD-PBE0": 0.08, "HISS": 0.26, "HSE06, relaxed": 0.02}, "share_of_the_defect's_time_in_r²SCAN": {"100 °C": "54%", "400 °C": "29%"}, "notes": ["Here or in a minimum beside it the film itself has relaxed for good, for which 0.52 eV, from the search, was added to every method's energy."]}, {"site": "O 78 (GaZn3)", "film's_change": {"furthest_move": "Ga by 2.01 Å", "move_over_0.5_Å": "1 Ga, 6 O and 2 Zn", "bonds_broken": "1 In–O, 1 Ga–O and 2 Zn–O", "bonds_made": "1 In–O, 2 Ga–O and 2 Zn–O"}, "over_the_lowest_eV": {"r²SCAN": 0.04, "HSE06": 0.0, "DD-PBE0": 0.0, "HISS": 0.0, "HSE06, relaxed": 0.02}, "share_of_the_defect's_time_in_r²SCAN": {"100 °C": "1%", "400 °C": "1%"}, "notes": ["Here or in a minimum beside it the film itself has relaxed for good, for which 0.15 eV, from the search, was added to every method's energy."]}, {"site": "O 77 (InGaZn)", "film's_change": {"furthest_move": "In by 1.67 Å", "move_over_0.5_Å": "1 In, 5 O, 1 Ga and 4 Zn", "bonds_broken": "2 In–O, 1 Ga–O and 5 Zn–O", "bonds_made": "2 In–O, 2 Ga–O and 3 Zn–O"}, "over_the_lowest_eV": {"r²SCAN": 0.05, "HSE06": 0.0, "DD-PBE0": 0.07, "HISS": 0.3, "HSE06, relaxed": 0.0}, "share_of_the_defect's_time_in_r²SCAN": {"100 °C": "8%", "400 °C": "9%"}}], "lowest_way_across_in_r²SCAN": {"steps": 19, "sites": "O 110 (In2Ga), O 113 (InGa), O 77 (InGaZn), O 148 (InGaZn2), O 119 (GaZn2), O 142 (In3), O 110 (In2Ga)"}, "limiting_steps": [{"step": "one O shifts, by under 1.5 Å", "top": "a saddle", "sites": ["InGaZn2"], "O_moves_Å": 0.96, "film's_change": {"furthest_move": "O by 0.96 Å", "move_over_0.5_Å": "1 O", "bonds_broken": "2 Zn–O", "bonds_made": "1 In–O"}, "moving_O's_metals": "Ga at 1.82 Å (4 O), Zn at 1.91 Å (4 O), Zn at 2.38 Å (5 O)", "imaginary_wavenumber_cm⁻¹": 141, "over_the_lowest_site_eV": {"r²SCAN": 1.42, "HSE06": 1.59, "DD-PBE0": 1.74, "HISS": 2.16, "HSE06, relaxed": 1.6}, "prefactor_from_r²SCAN's_lowest_site_THz": {"100 °C": 1000.0, "200 °C": 770.0, "300 °C": 660.0, "400 °C": 600.0}, "share_of_the_network's_resistance_in_r²SCAN": {"100 °C": "40%", "400 °C": "10%"}}, {"step": "the film rearranges about the defect", "top": "a saddle", "sites": ["In3", "In2Ga"], "O_moves_Å": 0.43, "film's_change": {"furthest_move": "In by 1.60 Å", "move_over_0.5_Å": "1 In, 2 Zn and 2 O", "bonds_broken": "2 In–O and 4 Zn–O", "bonds_made": "2 In–O, 1 Ga–O and 3 Zn–O"}, "moving_O's_metals": "Ga at 1.95 Å (5 O), In at 2.15 Å (4 O), In at 2.34 Å (5 O), In at 2.60 Å (6 O)", "imaginary_wavenumber_cm⁻¹": 115, "over_the_lowest_site_eV": {"r²SCAN": 1.3, "HSE06": 1.28, "DD-PBE0": 1.34, "HISS": 1.58, "HSE06, relaxed": 1.28}, "prefactor_from_r²SCAN's_lowest_site_THz": {"100 °C": 8.7, "200 °C": 10.0, "300 °C": 11.0, "400 °C": 11.0}, "share_of_the_network's_resistance_in_r²SCAN": {"100 °C": "18%", "400 °C": "11%"}, "sets_the_barrier_in": ["r²SCAN"]}, {"step": "O moves into the vacancy", "top": "a saddle", "sites": ["InGaZn2", "InGaZn2"], "O_moves_Å": 1.69, "film's_change": {"furthest_move": "O by 1.69 Å", "move_over_0.5_Å": "4 O, 3 Zn and 1 In", "bonds_broken": "3 In–O and 3 Zn–O", "bonds_made": "2 In–O and 3 Zn–O"}, "moving_O's_metals": "Ga at 1.84 Å (4 O), Zn at 2.02 Å (4 O), Zn at 2.09 Å (4 O)", "imaginary_wavenumber_cm⁻¹": 52, "over_the_lowest_site_eV": {"r²SCAN": 1.4, "HSE06": 1.42, "DD-PBE0": 1.5, "HISS": 1.72, "HSE06, relaxed": 1.42}, "prefactor_from_r²SCAN's_lowest_site_THz": {"100 °C": 94.0, "200 °C": 110.0, "300 °C": 120.0, "400 °C": 120.0}, "share_of_the_network's_resistance_in_r²SCAN": {"100 °C": "5%", "400 °C": "15%"}}, {"step": "O moves into the vacancy", "top": "a saddle", "sites": ["In3", "InGa"], "O_moves_Å": 2.15, "film's_change": {"furthest_move": "O by 2.35 Å", "move_over_0.5_Å": "10 O, 3 In, 2 Ga and 2 Zn", "bonds_broken": "4 In–O and 6 Zn–O", "bonds_made": "5 In–O, 1 Ga–O and 5 Zn–O"}, "moving_O's_metals": "Ga at 1.77 Å (4 O), Ga at 1.88 Å (4 O)", "atoms_within_3.5_Å_of_the_moving_O_xyz": "O 0.00 0.00 0.00; Ga -0.68 1.62 -0.23; Ga 1.57 -0.91 -0.49; Zn -1.13 -1.64 -1.53; O 0.86 -1.59 -2.00; O 1.46 -2.38 0.65; O -2.43 1.64 0.41; O -2.88 -1.02 -0.62; Ga -2.97 -0.06 0.93; Zn 1.86 -1.33 2.15; O 3.16 -0.17 0.03; O -0.98 2.36 -1.95; O 0.00 3.24 0.31; O -2.24 -0.44 2.59", "imaginary_wavenumber_cm⁻¹": 74, "over_the_lowest_site_eV": {"r²SCAN": 1.32, "HSE06": 1.21, "DD-PBE0": 1.21, "HISS": 1.29}, "prefactor_from_r²SCAN's_lowest_site_THz": {"100 °C": 0.61, "200 °C": 0.89, "300 °C": 1.1, "400 °C": 1.2}, "share_of_the_network's_resistance_in_r²SCAN": {"100 °C": "1%", "400 °C": "1%"}, "sets_the_barrier_in": ["HSE06", "DD-PBE0", "HSE06, relaxed"]}, {"step": "the film rearranges about the defect", "top": "a saddle", "sites": ["InGaZn"], "O_moves_Å": 0.83, "film's_change": {"furthest_move": "Ga by 1.43 Å", "move_over_0.5_Å": "1 Ga and 1 O", "bonds_broken": "1 Ga–O and 1 Zn–O", "bonds_made": "1 Ga–O"}, "moving_O's_metals": "Ga at 1.87 Å (4 O), Zn at 1.96 Å (4 O), Zn at 2.04 Å (4 O)", "atoms_within_3.5_Å_of_the_moving_O_xyz": "O 0.00 0.00 0.00; Ga 0.13 1.46 1.16; Zn -0.05 -1.82 -0.74; Zn -1.24 1.14 -1.15; Ga 2.46 -0.99 0.30; O -0.24 2.67 -0.23; O 2.06 -2.00 -1.10; O 1.80 -1.77 1.75; O -1.55 1.93 1.97; O 1.64 1.72 2.10; O -0.68 1.26 -3.03; O -0.43 -3.30 0.45; O -3.16 0.68 -1.02; O -0.16 -2.18 -2.65", "imaginary_wavenumber_cm⁻¹": 84, "over_the_lowest_site_eV": {"r²SCAN": 1.1, "HSE06": 1.09, "DD-PBE0": 1.17, "HSE06, relaxed": 1.08}, "prefactor_from_r²SCAN's_lowest_site_THz": {"100 °C": 320.0, "200 °C": 350.0, "300 °C": 360.0, "400 °C": 370.0}, "share_of_the_network's_resistance_in_r²SCAN": {"100 °C": "0%", "400 °C": "0%"}, "sets_the_barrier_in": ["HISS"]}], "long-range_barrier_eV": {"r²SCAN": 1.3, "HSE06": 1.21}, "its_range_across_methods": {"eV": 0.24, "percent_of_their_mean": 19}, "that_barrier_plus_the_lowest_site's_formation_energy_eV": {"r²SCAN": 3.65, "HSE06": 3.84, "DD-PBE0": 4.8, "HISS": 4.96, "HSE06, relaxed": 3.92}, "plainly_relaxed_vacancies_over_the_lowest_site_in_r²SCAN_eV": {"least": 0.05}, "level_(+2/0)_between_the_lowest_forms,_from_the_conduction_edge_eV": {"r²SCAN": 0.05, "HSE06": -0.21, "DD-PBE0": -0.65, "HISS": -0.45, "HSE06, relaxed": -0.24}, "diffusivity": {"100 °C": {"log10_of_D_in_cm²/s": {"r²SCAN": -18.1, "HSE06": -18.3, "DD-PBE0": -17.9, "HISS": -18.7, "HSE06, relaxed": -18.3}, "range_in_decades": 0.9, "log10_of_D_at_the_edge": {"r²SCAN": -18.1, "HSE06": -22.2, "DD-PBE0": -34.5, "HISS": -30.9, "HSE06, relaxed": -24.4}}, "200 °C": {"log10_of_D_in_cm²/s": {"r²SCAN": -14.4, "HSE06": -14.6, "DD-PBE0": -14.4, "HISS": -14.8, "HSE06, relaxed": -14.6}, "range_in_decades": 0.5, "log10_of_D_at_the_edge": {"r²SCAN": -14.4, "HSE06": -17.4, "DD-PBE0": -27.2, "HISS": -24.4, "HSE06, relaxed": -19.2}}, "300 °C": {"log10_of_D_in_cm²/s": {"HSE06": -12.2, "DD-PBE0": -12.1, "HISS": -12.4, "HSE06, relaxed": -12.2}, "range_in_decades": 0.4}, "400 °C": {"log10_of_D_in_cm²/s": {"r²SCAN": -10.3, "HSE06": -10.5, "DD-PBE0": -10.4, "HISS": -10.6, "HSE06, relaxed": -10.4}, "range_in_decades": 0.3, "log10_of_D_at_the_edge": {"r²SCAN": -10.4, "DD-PBE0": -18.9, "HISS": -17.1, "HSE06, relaxed": -13.5}}}, "Arrhenius_fit_of_D": {"activation_energy_eV": {"r²SCAN": 1.3, "HSE06": 1.3, "HSE06, relaxed": 1.3}, "log10_of_D0_in_cm²/s": {"r²SCAN": -0.6, "HSE06": -0.8, "DD-PBE0": -1.2, "HISS": -0.5, "HSE06, relaxed": -0.7}}, "notes": ["The defect was undone at 64 minima of charge +2, and gains of up to 0.88 eV were added back at 89 of all 634. Without that, r²SCAN's barrier in the search would be 1.81 eV and not 1.29.", "In the search's r²SCAN a refused minimum lay 0.07 eV (6% of the long-range barrier) under the lowest site, in a film that had relaxed for good, with the gain that was then known added back. It wasn't kept, as its own or a neighbouring minimum's test found a still lower film, though it may not have taken all that gain.", "At 1 of these sites and saddles the modes failed, or didn't suit a minimum or a saddle, so the others' stand in."], "run_times": ["rough r²SCAN relaxations of a search, in our DFT code, 25 runs (168 atoms): 45 to 925 s each on 8 vCPUs (AMD EPYC, Intel Xeon).", "rough r²SCAN searches for saddles, from guesses or nudged elastic bands, with their descents, in our DFT code, 233 runs (167 atoms): 34 to 199 s each on one H200.", "rough r²SCAN searches for saddles, from guesses or nudged elastic bands, with their descents, in our DFT code, 7 runs (167 atoms): 61 to 136 s each on one H100.", "rough r²SCAN relaxations of a search, in our DFT code, 224 runs (168 atoms): 8 to 48 s each on one H200.", "rough r²SCAN nudged elastic bands with twice the images, and their saddles and descents, in our DFT code (167 atoms): 59 s on one H200.", "rough r²SCAN relaxations of a search, in our DFT code, 5 runs (168 atoms): 23 to 33 s each on one H100.", "rough r²SCAN nudged elastic bands with twice the images, and their saddles and descents, in our DFT code (167 atoms): 43 s on one H100.", "rough r²SCAN relaxations of a search, in our DFT code, 20 runs (168 atoms): 131 to 1,423 s each on 4 vCPUs (AMD EPYC, Intel Xeon).", "r²SCAN relaxation and single point, in our DFT code, 8 runs (167 atoms): 13 to 23 s each on one H200.", "single points in HSE06, DD-PBE0, HISS, with the search for lower states, in our DFT code, 18 runs (167 atoms): 38 to 59 s each on one H200.", "HSE06 relaxation and single point, in our DFT code, 9 runs (167 atoms): 21 to 30 s each on one H200.", "the whole cell's rough r²SCAN force constants, by finite differences, in our DFT code, 17 runs (167 atoms): 117 to 192 s each on one H200.", "r²SCAN relaxation and single point, in our DFT code (167 atoms): 14 s on one H100.", "r²SCAN saddle search and single point, in our DFT code, 9 runs (167 atoms): 13 to 27 s each on one H200.", "HSE06 saddle search and single point, in our DFT code, 7 runs (167 atoms): 30 to 45 s each on one H100.", "the whole cell's rough r²SCAN force constants, by finite differences, in our DFT code, 6 runs (167 atoms): 133 to 171 s each on one H100.", "HSE06 saddle search and single point, in our DFT code, 7 runs (167 atoms): 29 to 47 s each on one H200.", "the molecule O₂ in each method, in our DFT code (2 atoms): 229 s on 8 vCPUs (AMD EPYC).", "r²SCAN saddle search and single point, in our DFT code, 5 runs (167 atoms): 206 to 473 s each on 8 vCPUs (AMD EPYC, Intel Xeon).", "single points in HSE06, DD-PBE0, HISS, with the search for lower states, in our DFT code, 5 runs (167 atoms): 42 to 59 s each on one H100."]}